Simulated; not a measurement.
{"material": "I4/mmm TiH₂(112) on Ia-3d Gd₃Ga₅O₁₂(110)", "family": "metals on semiconductors and insulators", "design": {"substrate": "Gd3Ga5O12", "film": "TiH2", "fit": 1}, "method": "One abrupt interface between two stoichiometric slabs in vacuum, at 0 K, with the film strained to the substrate. Indices are on the axes of each space group's standard setting. Each crystal was relaxed beforehand in r²SCAN+rVV10 in VASP. The learned potential PET-MAD ranked its faces and endings, and with D3 chose the arrangement, and but for magnetic metals and some other magnets set the film's thinning and inner displacements and each slab's far face, which DFT holds as they are. r²SCAN+rVV10 in our DFT code (PAW, 480 eV, dipole correction) relaxed up to 6 Å on each side of the interface, and the same atoms of each slab alone, for up to three pairs of endings. The values are those of the pair with the highest work of separation less the cost of its two cuts, which is the potential's less what the bare slabs gain in DFT. Band edges are those of the unstrained bulk crystals in HSE06, plus any spin–orbit shift from r²SCAN in VASP, lined up by the atoms' potentials in each slab's middle, and followed to the interface along any field there.", "check_against_measurements": {"summary": "The barriers were compared with published measurements on 249 pairs, whatever face was measured and with a pair's two barriers related by its measured gap, and were 0.45 eV off for electrons and 0.53 for holes (root mean square), with the largest misses on wide gaps. Their differences between two substrates under one metal beat predicting none, though for electrons only narrowly without the gaps of over 5 eV, but those between two metals on one substrate didn't: they were 0.44 eV off against 0.38, though 70% of those measured at 0.2 eV or more had the right sign. The works were compared with those of 62 pairs, mostly from liquid drops on ceramics or glass and then raised by 28% (the median by which the solid metals' calculated surface energies exceed their liquids' measured surface tensions), and were 0.76 J/m² too high on average, most of all on nitrides, SiC and diamond, and their differences were worse than predicting none (1.04 against 0.54 J/m²). The dipole is unchecked. Where two metals' barriers were calculated to differ by 0.65 eV or more, the measured difference was typically a third of that, so a ranking of metals is the calculation's, and may not hold in real contacts. The 25 electron barriers that were calculated at 0.6 eV or less, with 1.5 eV or more for holes, were 0.5 eV too low on average. About a fifth of the library was added after this comparison: most of its magnets, ordered alloys and semimetals, every crystal of over 24 atoms, and those with Pr, Nd or a noble gas. Eleven electron barriers with those metals, seven of them Cr's, were then 0.77 eV off, or 0.43 without Cr on BN, which was 2.2 eV too low. Three more were stopped unfinished.", "properties": {"electron barrier": {"bar": "missed, with an error in a change of substrate of 0.63 eV, against a bar of 0.40 and 1.31 for predicting no change", "least_change_taken_as_resolved": "0.65 eV"}, "hole barrier": {"bar": "missed, with an error in a change of substrate of 0.80 eV, against a bar of 0.40 and 1.71 for predicting no change", "least_change_taken_as_resolved": "0.8 eV"}}, "failed": {"a barrier's change between two metals on one substrate": "an error of 0.44 eV, against a bar of 0.40 and 0.38 for predicting no change", "work of separation": "an error in a change of 1.04 J/m², against a bar of 0.45 and 0.54 for predicting no change"}}, "known_limit": "Against measurements of liquid metals on crystals with a gap, this method's works of separation did worse than predicting no change. They are those of ideal, clean faces, and can be many times the measured ones, above all on diamond, SiC and nitrides. Where our DFT code holds a lanthanide's 4f shell in the core, it uses pslibrary's PAW files with an added f projector. That projector was set by agreement with VASP, so a repeat in VASP isn't wholly independent.", "warnings": ["The 4f electrons of Gd are held in the core, as for a trivalent atom, by pslibrary's PAW files with an added f projector that was set by agreement with VASP.", "Only those faces of Gd₃Ga₅O₁₂ that have small cells were tried, so it may have one of lower energy.", "Nothing tests how far the two crystals would react in time, or whether this interface could be grown. Other faces, endings or oxygen contents can give very different values."], "caution": "Some of these results are doubtful; see the notes after them.", "substrate": {"formula": "Gd3Ga5O12", "space_group": "Ia-3d", "lattice_lengths_A": [12.321, 12.321, 12.321], "face": "(110)", "cells_in_the_ending": 1, "outer_planes_before_relaxing": "O, GdGa at 0.4 Å, O₃ at 0.9 Å, Gd₂Ga₂O₄ at 1.6 Å (the cut goes through a plane of O₄, and leaves it partly filled, with O)", "on_the_relaxed_bare_face": "each element's outermost atom lies at a depth of 0.0 Å for O, 0.7 Å for Gd and 0.7 Å for Ga", "hse06_gap_eV": 5.2, "r2scan_rvv10_gap_without_spin_orbit_coupling_eV": 4.09, "spin_orbit_coupling_included": true, "bare_ionisation_energy_eV": 6.67, "bare_electron_affinity_eV": 1.47}, "film": {"formula": "TiH2", "space_group": "I4/mmm", "lattice_lengths_A": [3.194, 3.194, 4.168], "face": "(112)", "cells_in_the_ending": 1, "outer_planes_before_relaxing": "TiH₂, TiH₂ at 1.5 Å", "on_the_relaxed_bare_face": "each element's outermost atom lies at a depth of 0.0 Å for H and 0.4 Å for Ti", "note": "The lattice lengths are the unstrained crystal's, and the bare levels the strained film's.", "bare_work_function_eV": 3.18}, "fit": "8 cells of TiH₂(112) on 1 of Gd₃Ga₅O₁₂(110), with [3-1-1] along [1-1-1], in 107.3 Å² and 368 atoms; the film is strained by +0.2% and −3.6% in the plane and +2.1% along its normal", "values": {"electron_barrier_eV": 1.36, "hole_barrier_eV": 3.84, "work_of_separation_J_per_m2": 2.27, "shortest_distance_across_A": 1.74, "interface_dipole_eV": 0.35}, "standard_errors": {}, "definitions": {"electron_barrier_eV": "The substrate's conduction edge less the Fermi level.", "hole_barrier_eV": "The Fermi level less the substrate's valence edge.", "work_of_separation_J_per_m2": "The energy to part the interface into two relaxed slabs, with the film still strained.", "shortest_distance_across_A": "The shortest distance between an atom of the substrate and one of the film.", "interface_dipole_eV": "How far joining raises the film's levels against the substrate's, from where a common vacuum level puts them."}, "search": ["the learned potential PET-MAD, with D3's dispersion, relaxed 32 placings, and has a work of separation of 2.27 J/m² for this one", "Gd₃Ga₅O₁₂ ends, before relaxing and in one cell of its face, in O, GdGa at 0.4 Å, O₃ at 0.9 Å, Gd₂Ga₂O₄ at 1.6 Å (the cut goes through a plane of O₄, and leaves it partly filled, with O)", "TiH₂ ends, before relaxing and in one cell of its face, in TiH₂, TiH₂ at 1.5 Å", "the potential has no spin, and was given Y in place of Gd"], "other_endings": [], "bonding": "shortest distance across 1.74 Å (Ti–O, the film's atom first); contacts within 1.17 times their covalent radii and 0.7 Å of both atoms' shortest: Ti–O 6.5 per nm² at 1.74–2.34 Å, H–Gd 1.9 per nm² at 2.25–2.29 Å, Ti–Ga 2.8 per nm² at 2.56–2.63 Å, Ti–Gd 0.9 per nm² at 3.31 Å", "structure": {"cell_A": [[10.67, 0.0, 0.0], [-3.557, 10.06, 0.0], [0.0, 0.0, 46.08]], "symbols": "O Gd Ga O O O Gd Gd Ga Ga O O O O O O O O Ga Ga Ga Ga O O O O O O O O Gd Gd Ga Ga O O O O Gd Gd Ga Ga O O O O Gd Gd Ga Ga O O O O O O O O Ga Ga Ga Ga O O O O O O O O Gd Gd Ga Ga O O O O Gd Gd Ga Ga O O O O Gd Gd Ga Ga O O O O O O O O Ga Ga Ga Ga O O O O O O O O Gd Gd Ga Ga O O O O Gd Gd Ga Ga O O O O Gd Gd Ga Ga O O O O O O O O Ga Ga Ga Ga O O O O O O O O Gd Gd Ga Ga O O O O Gd Gd Ga Ga O O O O Gd Gd Ga Ga O O O O O O O O Ga Ga Ga Ga O O O O O O O O Gd Gd Ga Ga O O O Gd Ga O Ti H H Ti H H Ti H H Ti H H Ti H H Ti H H Ti H H Ti H H Ti H H Ti H H Ti H H Ti H H Ti H H Ti H H Ti H H Ti H H Ti H H Ti H H Ti H H Ti H H Ti H H Ti H H Ti H H Ti H H Ti H H Ti H H Ti H H Ti H H Ti H H Ti H H Ti H H Ti H H Ti H H Ti H H Ti H H Ti H H Ti H H Ti H H Ti H H Ti H H Ti H H Ti H H Ti H H Ti H H Ti H H Ti H H Ti H H Ti H H Ti H H Ti H H Ti H H Ti H H Ti H H Ti H H Ti H H Ti H H", "substrate_atoms": 200, "positions_from_the_learned_potential_A": [[2.56, 2.53, 6.58], [6.32, 5.04, 7.28], [4.1, 2.23, 7.28], [5.38, 1.04, 7.38], [2.32, 5.17, 7.65], [-0.43, 5.06, 7.58], [0.99, 3.29, 7.87], [0.98, 6.77, 8.11], [4.29, 8.15, 8.26], [8.16, 1.79, 8.19], [9.82, 1.32, 7.84], [2.63, 8.53, 7.93], [7.59, 6.22, 8.34], [4.85, 3.75, 8.21], [4.89, 6.44, 8.25], [7.63, 3.52, 8.2], [0.24, 8.87, 8.82], [1.49, 1.21, 8.93], [-0.01, 0.18, 9.21], [-1.66, 5.09, 9.02], [3.52, 5.0, 9.07], [1.76, 10.02, 8.94], [7.11, 1.03, 9.45], [5.54, 8.97, 9.24], [2.28, 3.66, 9.84], [-0.49, 6.43, 9.89], [-0.56, 3.7, 9.91], [2.34, 6.36, 9.97], [-2.67, 8.69, 10.11], [4.42, 1.46, 10.11], [6.35, 6.92, 10.14], [6.22, 3.09, 10.19], [2.61, 1.88, 10.19], [-0.85, 8.24, 10.11], [4.83, 4.97, 10.57], [7.64, 5.02, 10.62], [2.27, 9.33, 10.86], [10.12, 0.77, 10.94], [0.89, 5.03, 11.25], [7.97, 0.0, 11.35], [2.67, 7.58, 11.29], [9.74, 2.55, 11.28], [4.48, 7.76, 11.63], [7.96, 2.33, 11.68], [-0.49, 8.73, 11.88], [2.25, 1.33, 11.91], [4.44, 0.62, 12.31], [-2.65, 9.42, 12.36], [8.01, 5.63, 12.32], [4.44, 4.42, 12.3], [5.45, 2.86, 12.35], [7.01, 7.2, 12.34], [0.12, 3.26, 12.6], [1.66, 6.8, 12.6], [-0.87, 5.91, 12.7], [2.65, 4.15, 12.7], [5.8, 9.47, 13.19], [6.64, 0.59, 13.19], [7.11, 2.51, 13.42], [1.78, 2.51, 13.42], [5.34, 7.54, 13.42], [0.0, 7.54, 13.42], [4.87, 5.62, 13.66], [7.58, 4.44, 13.66], [0.87, 9.18, 14.15], [0.91, 0.88, 14.15], [3.43, 1.77, 14.24], [-1.66, 8.29, 14.24], [8.77, 2.18, 14.48], [3.68, 7.88, 14.48], [-0.89, 4.4, 14.51], [2.67, 5.66, 14.51], [2.67, 9.43, 14.51], [9.78, 0.63, 14.51], [0.47, 6.38, 14.97], [1.31, 3.68, 14.97], [6.21, 7.36, 15.21], [6.24, 2.7, 15.21], [2.67, 0.0, 15.6], [6.22, 5.03, 15.6], [-2.67, 7.54, 15.6], [4.45, 2.51, 15.6], [8.42, 5.79, 16.0], [4.03, 4.27, 16.0], [9.42, 0.05, 16.23], [3.03, 10.01, 16.23], [4.45, 8.17, 16.69], [8.0, 1.89, 16.69], [0.89, 3.14, 16.69], [0.89, 6.92, 16.69], [2.69, 6.48, 16.72], [-0.91, 3.58, 16.72], [4.08, 1.31, 16.96], [-2.3, 8.75, 16.96], [1.25, 1.37, 17.05], [0.52, 8.69, 17.05], [7.24, 3.95, 17.54], [5.21, 6.11, 17.54], [3.56, 5.03, 17.78], [5.34, 0.0, 17.78], [0.0, 0.0, 17.78], [-1.78, 5.03, 17.78], [-0.12, 6.11, 18.01], [1.9, 3.95, 18.01], [5.86, 8.69, 18.51], [6.59, 1.37, 18.51], [3.03, 8.75, 18.6], [9.42, 1.31, 18.6], [4.43, 3.58, 18.83], [8.02, 6.48, 18.83], [2.67, 1.89, 18.87], [-0.89, 8.17, 18.87], [6.22, 6.92, 18.87], [6.22, 3.14, 18.87], [-2.3, 10.01, 19.33], [4.08, 0.05, 19.33], [-1.31, 4.27, 19.56], [3.09, 5.79, 19.56], [8.0, 0.0, 19.96], [0.89, 5.03, 19.96], [-0.89, 2.51, 19.96], [2.67, 7.54, 19.96], [0.91, 2.7, 20.35], [0.87, 7.36, 20.35], [6.64, 3.68, 20.59], [5.8, 6.38, 20.59], [8.0, 5.66, 21.05], [4.45, 4.4, 21.05], [4.45, 0.63, 21.05], [-2.67, 9.43, 21.05], [-1.66, 7.88, 21.08], [3.43, 2.18, 21.08], [3.68, 8.29, 21.31], [8.77, 1.77, 21.31], [6.24, 0.88, 21.41], [6.21, 9.18, 21.41], [2.25, 4.44, 21.9], [-0.47, 5.62, 21.9], [0.0, 7.54, 22.13], [5.34, 7.54, 22.13], [1.78, 2.51, 22.13], [7.11, 2.51, 22.13], [1.31, 0.59, 22.37], [0.47, 9.47, 22.37], [7.98, 4.15, 22.86], [4.46, 5.91, 22.86], [6.99, 6.8, 22.96], [5.46, 3.26, 22.96], [1.65, 7.23, 23.19], [0.12, 2.82, 23.21], [2.67, 9.41, 23.17], [9.78, 0.63, 23.19], [-0.87, 4.38, 23.19], [2.65, 5.68, 23.22], [7.58, 1.34, 23.62], [4.82, 8.68, 23.69], [2.66, 2.32, 23.9], [-0.87, 7.76, 23.93], [6.27, 5.02, 24.24], [2.62, 0.02, 24.3], [4.45, 2.5, 24.29], [-2.66, 7.53, 24.31], [4.8, 0.72, 24.68], [-3.09, 9.26, 24.72], [2.32, 5.24, 25.0], [-0.47, 4.99, 24.86], [0.96, 3.18, 25.38], [0.76, 6.95, 25.38], [4.45, 8.05, 25.37], [8.02, 1.95, 25.29], [9.74, 1.35, 25.39], [2.65, 8.49, 25.5], [7.62, 6.33, 25.67], [4.98, 3.69, 25.59], [4.89, 6.33, 25.84], [7.72, 3.72, 25.72], [0.07, 9.04, 26.32], [1.59, 1.06, 26.26], [-3.54, 10.03, 26.46], [-1.62, 5.04, 26.48], [3.63, 4.94, 26.44], [1.74, 9.94, 26.35], [6.8, 1.15, 26.44], [5.47, 8.83, 26.71], [2.69, 3.36, 26.77], [-0.63, 6.56, 27.01], [-0.48, 3.63, 27.12], [2.68, 5.92, 27.93], [-2.76, 8.73, 27.81], [2.07, 9.87, 28.26], [6.45, 6.84, 27.54], [6.33, 3.32, 27.41], [2.4, 1.87, 27.77], [-0.82, 8.23, 27.87], [4.95, 4.85, 28.06], [7.88, 5.11, 28.15], [10.05, 0.8, 28.22], [7.89, 0.09, 28.13], [-0.07, 2.68, 28.59], [7.64, 2.18, 28.65], [7.02, 2.15, 39.12], [7.01, 0.28, 39.5], [5.26, 9.06, 39.5], [4.37, 9.72, 37.91], [9.67, 0.31, 37.77], [7.97, 1.52, 37.77], [7.08, 2.23, 36.28], [7.09, 0.33, 36.31], [5.28, 9.15, 36.31], [4.48, 9.86, 34.75], [9.82, 0.43, 34.75], [8.03, 1.69, 34.75], [7.18, 2.38, 33.27], [7.16, 0.48, 33.23], [5.42, 9.29, 33.23], [4.55, 9.96, 31.69], [9.88, 0.48, 31.61], [8.2, 1.75, 31.84], [7.27, 2.35, 30.41], [7.16, 0.46, 30.23], [5.44, 9.32, 30.03], [1.68, 2.15, 39.12], [1.67, 0.28, 39.5], [-0.07, 9.06, 39.5], [-0.96, 9.72, 37.91], [4.33, 0.31, 37.77], [2.63, 1.52, 37.77], [1.74, 2.23, 36.28], [1.76, 0.33, 36.31], [-0.05, 9.15, 36.31], [-0.86, 9.86, 34.75], [4.48, 0.43, 34.75], [2.69, 1.69, 34.75], [1.87, 2.39, 33.22], [1.86, 0.48, 33.18], [0.04, 9.28, 33.18], [-0.83, 9.94, 31.59], [4.49, 0.54, 31.66], [2.78, 1.74, 31.71], [1.91, 2.37, 30.22], [1.95, 0.48, 29.97], [0.01, 9.29, 30.05], [1.68, 9.69, 39.12], [1.67, 7.82, 39.5], [3.48, 6.54, 39.5], [2.59, 7.2, 37.91], [4.33, 7.86, 37.77], [2.63, 9.06, 37.77], [1.74, 9.77, 36.28], [1.76, 7.87, 36.31], [3.51, 6.64, 36.31], [2.7, 7.35, 34.75], [4.48, 7.97, 34.75], [2.69, 9.24, 34.75], [1.82, 9.93, 33.2], [1.83, 8.03, 33.2], [3.59, 6.78, 33.18], [2.69, 7.42, 31.6], [4.36, 8.14, 31.88], [2.71, 9.31, 31.64], [1.77, 9.92, 30.1], [1.78, 8.01, 30.05], [3.67, 7.04, 30.0], [5.24, 7.18, 39.12], [5.23, 5.31, 39.5], [7.04, 4.03, 39.5], [6.15, 4.69, 37.91], [7.89, 5.34, 37.77], [6.19, 6.54, 37.77], [5.3, 7.26, 36.28], [5.31, 5.36, 36.31], [7.06, 4.12, 36.31], [6.25, 4.83, 34.75], [8.04, 5.46, 34.75], [6.25, 6.72, 34.75], [5.39, 7.4, 33.24], [5.38, 5.51, 33.21], [7.18, 4.27, 33.21], [6.28, 4.91, 31.65], [8.09, 5.5, 31.56], [6.39, 6.74, 31.82], [5.38, 7.52, 30.56], [5.44, 5.75, 30.13], [7.03, 4.17, 30.13], [7.02, 9.69, 39.12], [7.01, 7.82, 39.5], [-1.85, 6.54, 39.5], [7.93, 7.2, 37.91], [-1.0, 7.86, 37.77], [-2.7, 9.06, 37.77], [7.08, 9.77, 36.28], [7.09, 7.87, 36.31], [-1.83, 6.64, 36.31], [8.03, 7.35, 34.75], [-0.85, 7.97, 34.75], [-2.64, 9.24, 34.75], [-3.47, 9.9, 33.15], [7.2, 8.01, 33.18], [-1.73, 6.77, 33.17], [-2.57, 7.4, 31.58], [-0.85, 8.07, 31.72], [-2.63, 9.3, 31.49], [-3.34, 9.7, 29.63], [7.1, 7.82, 29.95], [-1.76, 6.87, 29.96], [-0.09, 7.18, 39.12], [-0.1, 5.31, 39.5], [1.7, 4.03, 39.5], [0.82, 4.69, 37.91], [2.55, 5.34, 37.77], [0.85, 6.54, 37.77], [-0.04, 7.26, 36.28], [-0.02, 5.36, 36.31], [1.73, 4.12, 36.31], [0.92, 4.83, 34.75], [2.71, 5.46, 34.75], [0.91, 6.72, 34.75], [0.06, 7.38, 33.21], [0.09, 5.49, 33.15], [1.82, 4.28, 33.15], [0.98, 4.92, 31.53], [2.78, 5.54, 31.44], [0.95, 6.76, 31.67], [-0.02, 7.45, 30.23], [-0.01, 5.55, 29.98], [1.9, 4.28, 29.95], [3.46, 4.66, 39.12], [3.45, 2.79, 39.5], [5.26, 1.51, 39.5], [4.37, 2.17, 37.91], [6.11, 2.83, 37.77], [4.41, 4.03, 37.77], [3.52, 4.74, 36.28], [3.54, 2.84, 36.31], [5.28, 1.61, 36.31], [4.48, 2.32, 34.75], [6.26, 2.94, 34.75], [4.47, 4.21, 34.75], [3.6, 4.9, 33.11], [3.64, 3.01, 33.18], [5.38, 1.76, 33.18], [4.5, 2.45, 31.56], [6.24, 3.06, 31.8], [4.51, 4.33, 31.55], [3.53, 5.27, 29.29], [3.63, 3.12, 29.97], [5.46, 1.83, 30.05], [8.8, 4.66, 39.12], [8.79, 2.79, 39.5], [-0.07, 1.51, 39.5], [9.71, 2.17, 37.91], [0.78, 2.83, 37.77], [-0.92, 4.03, 37.77], [8.86, 4.74, 36.28], [8.87, 2.84, 36.31], [-0.05, 1.61, 36.31], [9.81, 2.32, 34.75], [0.93, 2.94, 34.75], [-0.87, 4.21, 34.75], [-1.7, 4.89, 33.16], [8.98, 3.0, 33.21], [0.09, 1.73, 33.21], [-0.74, 2.4, 31.64], [1.01, 3.06, 31.68], [-0.82, 4.31, 31.57], [8.79, 4.96, 29.87], [9.04, 3.07, 30.16], [0.27, 1.46, 30.39]], "relaxed_positions_A": [[2.56, 2.53, 6.58], [6.32, 5.04, 7.28], [4.1, 2.23, 7.28], [5.38, 1.04, 7.38], [2.32, 5.17, 7.65], [-0.43, 5.06, 7.58], [0.99, 3.29, 7.87], [0.98, 6.77, 8.11], [4.29, 8.15, 8.26], [8.16, 1.79, 8.19], [9.82, 1.32, 7.84], [2.63, 8.53, 7.93], [7.59, 6.22, 8.34], [4.85, 3.75, 8.21], [4.89, 6.44, 8.25], [7.63, 3.52, 8.2], [0.24, 8.87, 8.82], [1.49, 1.21, 8.93], [-0.01, 0.18, 9.21], [-1.66, 5.09, 9.02], [3.52, 5.0, 9.07], [1.76, 10.02, 8.94], [7.11, 1.03, 9.45], [5.54, 8.97, 9.24], [2.28, 3.66, 9.84], [-0.49, 6.43, 9.89], [-0.56, 3.7, 9.91], [2.34, 6.36, 9.97], [-2.67, 8.69, 10.11], [4.42, 1.46, 10.11], [6.35, 6.92, 10.14], [6.22, 3.09, 10.19], [2.61, 1.88, 10.19], [-0.85, 8.24, 10.11], [4.83, 4.97, 10.57], [7.64, 5.02, 10.62], [2.27, 9.33, 10.86], [10.12, 0.77, 10.94], [0.89, 5.03, 11.25], [7.97, 0.0, 11.35], [2.67, 7.58, 11.29], [9.74, 2.55, 11.28], [4.48, 7.76, 11.63], [7.96, 2.33, 11.68], [-0.49, 8.73, 11.88], [2.25, 1.33, 11.91], [4.44, 0.62, 12.31], [-2.65, 9.42, 12.36], [8.01, 5.63, 12.32], [4.44, 4.42, 12.3], [5.45, 2.86, 12.35], [7.01, 7.2, 12.34], [0.12, 3.26, 12.6], [1.66, 6.8, 12.6], [-0.87, 5.91, 12.7], [2.65, 4.15, 12.7], [5.8, 9.47, 13.19], [6.64, 0.59, 13.19], [7.11, 2.51, 13.42], [1.78, 2.51, 13.42], [5.34, 7.54, 13.42], [0.0, 7.54, 13.42], [4.87, 5.62, 13.66], [7.58, 4.44, 13.66], [0.87, 9.18, 14.15], [0.91, 0.88, 14.15], [3.43, 1.77, 14.24], [-1.66, 8.29, 14.24], [8.77, 2.18, 14.48], [3.68, 7.88, 14.48], [-0.89, 4.4, 14.51], [2.67, 5.66, 14.51], [2.67, 9.43, 14.51], [9.78, 0.63, 14.51], [0.47, 6.38, 14.97], [1.31, 3.68, 14.97], [6.21, 7.36, 15.21], [6.24, 2.7, 15.21], [2.67, 0.0, 15.6], [6.22, 5.03, 15.6], [-2.67, 7.54, 15.6], [4.45, 2.51, 15.6], [8.42, 5.79, 16.0], [4.03, 4.27, 16.0], [9.42, 0.05, 16.23], [3.03, 10.01, 16.23], [4.45, 8.17, 16.69], [8.0, 1.89, 16.69], [0.89, 3.14, 16.69], [0.89, 6.92, 16.69], [2.69, 6.48, 16.72], [-0.91, 3.58, 16.72], [4.08, 1.31, 16.96], [-2.3, 8.75, 16.96], [1.25, 1.37, 17.05], [0.52, 8.69, 17.05], [7.24, 3.95, 17.54], [5.21, 6.11, 17.54], [3.56, 5.03, 17.78], [5.34, 0.0, 17.78], [0.0, 0.0, 17.78], [-1.78, 5.03, 17.78], [-0.12, 6.11, 18.01], [1.9, 3.95, 18.01], [5.86, 8.69, 18.51], [6.59, 1.37, 18.51], [3.03, 8.75, 18.6], [9.42, 1.31, 18.6], [4.43, 3.58, 18.83], [8.02, 6.48, 18.83], [2.67, 1.89, 18.87], [-0.89, 8.17, 18.87], [6.22, 6.92, 18.87], [6.22, 3.14, 18.87], [-2.3, 10.01, 19.33], [4.08, 0.05, 19.33], [-1.31, 4.27, 19.56], [3.09, 5.79, 19.56], [8.0, 0.0, 19.96], [0.89, 5.03, 19.96], [-0.89, 2.51, 19.96], [2.67, 7.54, 19.96], [0.91, 2.7, 20.35], [0.87, 7.36, 20.35], [6.64, 3.68, 20.59], [5.8, 6.38, 20.59], [8.0, 5.66, 21.05], [4.45, 4.4, 21.05], [4.45, 0.63, 21.05], [-2.67, 9.43, 21.05], [-1.66, 7.88, 21.08], [3.43, 2.18, 21.08], [3.68, 8.29, 21.31], [8.77, 1.77, 21.31], [6.24, 0.88, 21.41], [6.21, 9.18, 21.41], [2.25, 4.44, 21.9], [-0.47, 5.62, 21.9], [0.0, 7.54, 22.13], [5.34, 7.54, 22.13], [1.78, 2.51, 22.13], [7.11, 2.51, 22.13], [1.31, 0.59, 22.37], [0.47, 9.47, 22.37], [7.98, 4.15, 22.86], [4.46, 5.91, 22.86], [6.99, 6.8, 22.96], [5.46, 3.26, 22.96], [1.65, 7.23, 23.18], [0.12, 2.83, 23.19], [2.66, 9.42, 23.22], [9.78, 0.62, 23.24], [-0.87, 4.38, 23.21], [2.65, 5.69, 23.21], [7.58, 1.37, 23.66], [4.84, 8.68, 23.69], [2.66, 2.33, 23.9], [-0.87, 7.74, 23.92], [6.26, 5.02, 24.27], [2.62, 0.01, 24.35], [4.45, 2.49, 24.28], [-2.65, 7.52, 24.32], [4.81, 0.72, 24.7], [-3.09, 9.25, 24.76], [2.32, 5.2, 24.96], [-0.49, 4.98, 24.89], [0.94, 3.17, 25.43], [0.79, 6.93, 25.46], [4.47, 8.07, 25.38], [8.0, 1.95, 25.36], [9.73, 1.36, 25.45], [2.67, 8.52, 25.51], [7.63, 6.33, 25.68], [4.92, 3.68, 25.61], [4.89, 6.34, 25.79], [7.68, 3.72, 25.79], [0.09, 9.04, 26.36], [1.61, 1.07, 26.28], [-3.52, 10.04, 26.55], [-1.63, 5.01, 26.53], [3.62, 4.98, 26.37], [1.75, 9.95, 26.4], [6.78, 1.16, 26.5], [5.49, 8.87, 26.71], [2.62, 3.48, 26.91], [-0.68, 6.55, 27.04], [-0.5, 3.62, 27.2], [2.59, 6.16, 27.72], [-2.73, 8.74, 27.85], [2.04, 9.88, 28.32], [6.49, 6.89, 27.56], [6.25, 3.33, 27.5], [2.5, 1.85, 27.79], [-0.83, 8.22, 27.92], [4.89, 5.0, 28.05], [7.87, 5.09, 28.2], [10.08, 0.79, 28.29], [7.9, 0.06, 28.23], [0.0, 2.68, 28.66], [7.62, 2.19, 28.72], [6.96, 2.14, 39.24], [6.95, 0.27, 39.62], [5.2, 9.05, 39.62], [4.31, 9.71, 38.03], [9.6, 0.31, 37.89], [7.91, 1.51, 37.89], [7.02, 2.22, 36.4], [7.03, 0.33, 36.43], [5.22, 9.15, 36.43], [4.41, 9.86, 34.87], [9.76, 0.42, 34.87], [7.96, 1.69, 34.87], [7.14, 2.38, 33.38], [7.12, 0.46, 33.32], [5.34, 9.29, 33.33], [4.49, 9.95, 31.74], [9.84, 0.47, 31.69], [8.16, 1.73, 31.92], [7.29, 2.38, 30.48], [7.1, 0.48, 30.29], [5.36, 9.28, 30.11], [1.62, 2.14, 39.24], [1.61, 0.27, 39.62], [-0.14, 9.05, 39.62], [-1.03, 9.71, 38.03], [4.27, 0.31, 37.89], [2.57, 1.51, 37.89], [1.68, 2.22, 36.4], [1.7, 0.33, 36.43], [-0.11, 9.15, 36.43], [-0.92, 9.86, 34.87], [4.42, 0.42, 34.87], [2.63, 1.69, 34.87], [1.8, 2.39, 33.31], [1.79, 0.47, 33.29], [-0.02, 9.28, 33.3], [-0.89, 9.93, 31.69], [4.45, 0.51, 31.76], [2.73, 1.73, 31.81], [2.01, 2.4, 30.24], [1.89, 0.48, 30.07], [-0.08, 9.3, 30.13], [1.62, 9.69, 39.24], [1.61, 7.82, 39.62], [3.42, 6.54, 39.62], [2.53, 7.2, 38.03], [4.27, 7.85, 37.89], [2.57, 9.06, 37.89], [1.68, 9.77, 36.4], [1.7, 7.87, 36.43], [3.44, 6.63, 36.43], [2.64, 7.34, 34.87], [4.42, 7.97, 34.87], [2.63, 9.24, 34.87], [1.77, 9.92, 33.32], [1.78, 8.01, 33.31], [3.51, 6.78, 33.29], [2.61, 7.43, 31.67], [4.32, 8.11, 31.94], [2.64, 9.33, 31.73], [1.7, 9.91, 30.14], [1.7, 8.0, 30.12], [3.57, 7.16, 30.02], [5.18, 7.17, 39.24], [5.17, 5.3, 39.62], [6.98, 4.02, 39.62], [6.09, 4.68, 38.03], [7.83, 5.34, 37.89], [6.13, 6.54, 37.89], [5.24, 7.25, 36.4], [5.25, 5.36, 36.43], [7.0, 4.12, 36.43], [6.19, 4.83, 34.87], [7.98, 5.45, 34.87], [6.18, 6.72, 34.87], [5.32, 7.39, 33.37], [5.33, 5.49, 33.31], [7.11, 4.27, 33.31], [6.21, 4.9, 31.71], [8.03, 5.49, 31.66], [6.28, 6.74, 31.9], [5.28, 7.46, 30.6], [5.28, 5.68, 30.25], [6.95, 4.18, 30.17], [6.96, 9.69, 39.24], [6.95, 7.82, 39.62], [-1.91, 6.54, 39.62], [7.87, 7.2, 38.03], [-1.07, 7.85, 37.89], [-2.76, 9.06, 37.89], [7.02, 9.77, 36.4], [7.03, 7.87, 36.43], [-1.89, 6.63, 36.43], [7.97, 7.34, 34.87], [-0.91, 7.97, 34.87], [-2.71, 9.24, 34.87], [-3.54, 9.89, 33.27], [7.13, 7.99, 33.3], [-1.81, 6.76, 33.28], [-2.66, 7.38, 31.67], [-0.93, 8.05, 31.8], [-2.68, 9.29, 31.63], [-3.45, 9.77, 29.84], [7.02, 7.88, 30.07], [-1.84, 6.87, 30.04], [-0.16, 7.17, 39.24], [-0.17, 5.3, 39.62], [1.64, 4.02, 39.62], [0.75, 4.68, 38.03], [2.49, 5.34, 37.89], [0.79, 6.54, 37.89], [-0.1, 7.25, 36.4], [-0.08, 5.36, 36.43], [1.67, 4.12, 36.43], [0.86, 4.83, 34.87], [2.64, 5.45, 34.87], [0.85, 6.72, 34.87], [-0.0, 7.37, 33.31], [0.04, 5.47, 33.25], [1.75, 4.28, 33.24], [0.96, 4.91, 31.54], [2.73, 5.55, 31.62], [0.88, 6.74, 31.74], [-0.08, 7.45, 30.32], [-0.06, 5.54, 30.0], [1.95, 4.34, 29.95], [3.4, 4.66, 39.24], [3.39, 2.79, 39.62], [5.2, 1.51, 39.62], [4.31, 2.17, 38.03], [6.05, 2.82, 37.89], [4.35, 4.03, 37.89], [3.46, 4.74, 36.4], [3.47, 2.84, 36.43], [5.22, 1.6, 36.43], [4.41, 2.32, 34.87], [6.2, 2.94, 34.87], [4.41, 4.21, 34.87], [3.54, 4.89, 33.25], [3.58, 2.99, 33.29], [5.33, 1.74, 33.32], [4.49, 2.42, 31.67], [6.23, 3.04, 31.87], [4.47, 4.27, 31.71], [3.42, 5.54, 29.11], [3.71, 3.05, 30.11], [5.45, 1.82, 30.17], [8.74, 4.66, 39.24], [8.72, 2.79, 39.62], [-0.14, 1.51, 39.62], [9.64, 2.17, 38.03], [0.71, 2.82, 37.89], [-0.99, 4.03, 37.89], [8.79, 4.74, 36.4], [8.81, 2.84, 36.43], [-0.11, 1.6, 36.43], [9.75, 2.32, 34.87], [0.86, 2.94, 34.87], [-0.93, 4.21, 34.87], [-1.76, 4.87, 33.27], [8.94, 2.98, 33.31], [0.02, 1.72, 33.3], [-0.76, 2.4, 31.71], [1.0, 3.04, 31.69], [-0.87, 4.3, 31.66], [8.72, 4.98, 29.92], [9.06, 3.08, 30.17], [0.22, 1.56, 30.4]], "largest_force_eV_per_A": 0.027}, "notes_on_the_results": {"warnings": ["Gd₃Ga₅O₁₂'s bare levels, and so the dipole, are those of its partly filled plane, and may be far from a real surface's. So may the line-up, where the crystals hardly bond.", "The joined cell has rearranged, moving an atom of O in Gd₃Ga₅O₁₂ by 2.1 Å, and another search could end elsewhere.", "The crystals have begun to react or mix, and the values include that. These atoms have lost at least half of their shortest bonds to their own crystal, and are bonded to the other: 2 O of Gd₃Ga₅O₁₂ (from Ga to Ti) and 1 Ti of TiH₂ (from H to O)."]}, "run_times": ["structure search with the learned potential PET-MAD and D3 (368 atoms): 1,227 s on 16 vCPUs (Intel Xeon).", "r²SCAN+rVV10 potentials and edges of a bulk crystal in our DFT code (80 atoms): 51 s on 16 vCPUs (Intel Xeon).", "HSE06 band edges of a bulk crystal in our DFT code (80 atoms): 494 s on 60 vCPUs (AMD EPYC).", "r²SCAN+rVV10 relaxation of a slab in our DFT code, 4 runs (200 to 368 atoms): 3,663 to 16,091 s each on 16 vCPUs (Intel Xeon).", "r²SCAN+rVV10 single point of a slab in our DFT code, 2 runs (200 to 368 atoms): 960 to 6,155 s each on 60 vCPUs (Intel Xeon).", "r²SCAN+rVV10 relaxation of a slab in our DFT code (168 atoms): 180 s on 16 vCPUs (Intel Xeon).", "r²SCAN+rVV10 single point of a slab in our DFT code (168 atoms): 135 s on 16 vCPUs (Intel Xeon)."]}